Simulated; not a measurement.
{"material": "Cmcm AgCuS(001) on P2₁/c La₂SiO₅(100)", "family": "junctions of semiconductors and insulators", "design": {"substrate": "La2SiO5", "film": "AgCuS", "fit": 1}, "method": "One abrupt interface between two stoichiometric slabs in vacuum, at 0 K, with the film strained to the substrate. Indices are on the axes of each space group's standard setting. Each crystal was relaxed beforehand in r²SCAN+rVV10 in VASP. The learned potential PET-MAD ranked its faces and endings, and with D3 chose the arrangement, and but for magnetic metals and some other magnets set the film's thinning and inner displacements and each slab's far face, which DFT holds as they are. r²SCAN+rVV10 in our DFT code (PAW, 480 eV, dipole correction) relaxed up to 6 Å on each side of the interface, and the same atoms of each slab alone, for up to three pairs of endings. The values are those of the pair with the highest work of separation less the cost of its two cuts, which is the potential's less what the bare slabs gain in DFT. Band edges are those of the unstrained bulk crystals in HSE06, plus any spin–orbit shift from r²SCAN in VASP, lined up by the atoms' potentials in each slab's middle, and followed to the interface along any field there.", "check_against_measurements": {"summary": "The valence offsets were compared with published measurements on 103 pairs, whatever face was measured, and the conduction offsets on 40, many of them derived from measured gaps. They were 0.91 and 0.93 eV off (root mean square). Half of the valence offsets were within 0.38 eV, but 19 missed by over 1 eV, and the worst by 3.9 eV. Sorted afterwards, those with a face that is said to be made neutral by a partly filled plane, or with a warning of a field, did no better than predicting no change, and those with a gap of over 6 eV were about 1.2 eV off. The work and the dipole are unchecked. About a fifth of the library was added after this comparison: most of its magnets, ordered alloys and semimetals, every crystal of over 24 atoms, and those with Pr, Nd or a noble gas.", "properties": {"valence offset": {"bar": "missed, with a mean error in a change of 0.92 eV, against a bar of 0.35 and 1.76 for predicting no change", "least_change_taken_as_resolved": "0.95 eV"}, "conduction offset": {"bar": "missed, with a mean error in a change of 0.70 eV, against a bar of 0.35 and 1.42 for predicting no change", "least_change_taken_as_resolved": "0.95 eV"}}}, "warnings": ["Only those faces of La₂SiO₅ that have small cells were tried, so it may have one of lower energy.", "Nothing tests how far the two crystals would react in time, or whether this interface could be grown. Other faces, endings or oxygen contents can give very different values."], "caution": "Some of these results are doubtful; see the notes after them.", "substrate": {"formula": "La2SiO5", "space_group": "P2_1/c", "lattice_lengths_A": [9.279, 7.502, 7.012], "face": "(100)", "cells_in_the_ending": 1, "outer_planes_before_relaxing": "La₂O₂, O₂ at 0.4 Å, Si₂O₂ at 1.0 Å, O₄ at 2.6 Å", "on_the_relaxed_bare_face": "each element's outermost atom lies at a depth of 0.0 Å for O, 0.1 Å for La and 0.6 Å for Si", "hse06_gap_eV": 6.24, "r2scan_rvv10_gap_without_spin_orbit_coupling_eV": 5.07, "spin_orbit_coupling_included": true, "bare_ionisation_energy_eV": 6.04, "bare_electron_affinity_eV": -0.2}, "film": {"formula": "AgCuS", "space_group": "Cmcm", "lattice_lengths_A": [3.934, 6.718, 8.112], "face": "(001)", "cells_in_the_ending": 4, "outer_planes_before_relaxing": "Cu₄S₃, Ag₄ at 2.0 Å", "on_the_relaxed_bare_face": "each element's outermost atom lies at a depth of 0.0 Å for S, 0.3 Å for Cu and 2.0 Å for Ag", "note": "The lattice lengths are the unstrained crystal's, and the bare levels the strained film's.", "hse06_gap_eV": 1.13, "r2scan_rvv10_gap_without_spin_orbit_coupling_eV": 0.47, "spin_orbit_coupling_included": true, "bare_ionisation_energy_eV": 5.16, "bare_electron_affinity_eV": 4.03}, "fit": "8 cells of AgCuS(001) on 2 of La₂SiO₅(100), with [1-10] along [010], in 105.2 Å² and 336 atoms; the film is strained by +3.3% and −3.7% in the plane and −0.6% along its normal", "values": {"valence_offset_eV": 2.41, "conduction_offset_eV": -2.71, "work_of_separation_J_per_m2": 1.0, "shortest_distance_across_A": 1.98, "interface_dipole_eV": 1.52, "alignment": "straddling (type I), with the lower conduction edge in AgCuS and the higher valence edge in AgCuS"}, "standard_errors": {}, "definitions": {"valence_offset_eV": "The film's valence edge less the substrate's.", "conduction_offset_eV": "The film's conduction edge less the substrate's.", "work_of_separation_J_per_m2": "The energy to part the interface into two relaxed slabs, with the film still strained.", "shortest_distance_across_A": "The shortest distance between an atom of the substrate and one of the film.", "interface_dipole_eV": "How far joining raises the film's levels against the substrate's, from where a common vacuum level puts them."}, "search": ["the learned potential PET-MAD, with D3's dispersion, relaxed 48 placings of 3 pairs of endings, and has a work of separation of 1.03 J/m² for this one", "La₂SiO₅ ends, before relaxing and in one cell of its face, in La₂O₂, O₂ at 0.4 Å, Si₂O₂ at 1.0 Å, O₄ at 2.6 Å", "AgCuS(001) is made neutral by a partly filled outer plane, and ends, before relaxing and in 4 cells of its face, in Cu₄S₃, Ag₄ at 2.0 Å"], "other_endings": ["in the same DFT with AgCuS ending in S, Ag₄ at 2.0 Å, which ranks 0.14 J/m² behind: valence offset +2.51 eV, conduction offset −2.60 eV, dipole +2.09 eV and work of separation 0.85 J/m², with a bare ionisation energy of 5.62 eV for AgCuS and Ag–O nearest across (its joined cell's furthest atom, of S, moved 3.26 Å; less sure, for a field in a slab, next to no gap in the joined cell, states deep in a bare slab's gap, a rearranged joined cell, a rearranged bare slab and a slab that may have changed form)", "in the same DFT with AgCuS ending in Cu₂S₂, Ag₄ at 2.0 Å, which ranks 0.32 J/m² behind: valence offset +3.06 eV, conduction offset −2.05 eV, dipole +2.04 eV and work of separation 0.71 J/m², with a bare ionisation energy of 5.02 eV for AgCuS and Cu–O nearest across (its joined cell's furthest atom, of Cu, moved 2.42 Å; less sure, for a rearranged joined cell, a rearranged bare slab and the start of a reaction or of mixing)"], "bonding": "shortest distance across 1.98 Å (Cu–O, the film's atom first); contacts within 1.17 times their covalent radii and 0.7 Å of both atoms' shortest: Cu–O 2.9 per nm² at 1.98–2.07 Å, Ag–O 1.9 per nm² at 2.37–2.40 Å, S–La 5.7 per nm² at 3.09–3.42 Å, Cu–La 2.9 per nm² at 3.49–3.73 Å, Ag–La 1.0 per nm² at 3.76 Å", "structure": {"cell_A": [[0.0, 7.502, 0.0], [-14.023, 0.0, 0.0], [0.0, 0.0, 64.0]], "symbols": "O O La La O O Si Si O O O O O O La La La La O O O O O O Si Si O O La La O O O O La La O O Si Si O O O O O O La La La La O O O O O O Si Si O O La La O O O O La La O O Si Si O O O O O O La La La La O O O O O O Si Si O O La La O O O O La La O O Si Si O O O O O O La La La La O O O O O O Si Si O O La La O O O O La La O O Si Si O O O O O O La La La La O O O O O O Si Si O O La La O O O O La La O O Si Si O O O O O O La La La La O O O O O O Si Si O O La La O O S Ag Ag Ag Ag Cu S Cu S Cu S Cu S Ag Ag Ag Ag Cu S Cu S Cu S Cu S Ag Ag Ag Ag Cu S Cu S Cu S Cu S Ag Ag Ag Ag Cu S Cu S Cu S Cu S Ag Ag Ag Ag Cu S Cu S Cu S Cu S Ag Ag Ag Ag Cu Cu S Cu S Cu S S Ag Ag Ag Ag Cu S Cu S Cu S Cu S Ag Ag Ag Ag Cu S Cu S Cu S Cu S Ag Ag Ag Ag Cu S Cu S Cu S Cu S Ag Ag Ag Ag Cu S Cu S Cu S Cu S Ag Ag Ag Ag Cu S Cu S Cu S Cu S Ag Ag Ag Ag Cu Cu S Cu S Cu S", "substrate_atoms": 192, "positions_from_the_learned_potential_A": [[-3.82, 2.06, 7.07], [-0.32, 1.68, 7.08], [-3.93, 4.42, 7.05], [-0.43, 6.83, 7.05], [-1.63, 4.18, 7.03], [-5.14, 7.06, 7.03], [-4.02, 0.57, 7.66], [-0.51, 3.17, 7.67], [-6.2, 4.18, 7.7], [-2.7, 7.07, 7.7], [-4.26, 0.82, 9.3], [-0.76, 2.93, 9.31], [-3.88, 4.63, 9.3], [-0.37, 6.61, 9.3], [-6.22, 4.69, 10.18], [-2.71, 6.56, 10.18], [-2.99, 2.74, 10.43], [-6.49, 1.01, 10.43], [-5.26, 2.82, 11.31], [-1.75, 0.93, 11.31], [-4.99, 6.49, 11.38], [-1.49, 4.76, 11.38], [-2.89, 3.22, 12.89], [-6.4, 0.53, 12.89], [-5.18, 6.92, 12.94], [-1.68, 4.34, 12.94], [-0.41, 3.47, 13.52], [-3.92, 0.28, 13.52], [-5.09, 2.6, 13.74], [-1.58, 1.15, 13.74], [-5.42, 5.65, 13.9], [-1.92, 5.61, 13.9], [-6.73, 1.86, 15.53], [-3.22, 1.89, 15.53], [-0.05, 4.91, 15.69], [-3.55, 6.35, 15.69], [-4.72, 4.03, 15.91], [-1.22, 7.22, 15.91], [-6.96, 0.58, 16.49], [-3.46, 3.17, 16.49], [-2.25, 4.28, 16.54], [-5.75, 6.97, 16.54], [-0.15, 0.99, 18.06], [-3.66, 2.76, 18.06], [-6.9, 4.7, 18.12], [-3.39, 6.55, 18.12], [-2.15, 4.69, 19.01], [-5.66, 6.57, 19.01], [-5.95, 2.82, 19.21], [-2.44, 0.94, 19.21], [-1.2, 2.8, 20.11], [-4.71, 0.95, 20.11], [-0.94, 6.51, 20.16], [-4.44, 4.74, 20.16], [-5.85, 3.22, 21.69], [-2.35, 0.53, 21.69], [-1.13, 6.92, 21.74], [-4.64, 4.34, 21.74], [-3.38, 3.47, 22.32], [-6.88, 0.28, 22.32], [-1.04, 2.6, 22.53], [-4.55, 1.15, 22.53], [-1.37, 5.65, 22.69], [-4.88, 5.61, 22.69], [-2.68, 1.86, 24.32], [-6.18, 1.89, 24.32], [-3.01, 4.91, 24.48], [-6.52, 6.35, 24.48], [-0.67, 4.03, 24.7], [-4.18, 7.22, 24.7], [-2.91, 0.58, 25.28], [-6.42, 3.17, 25.28], [-5.21, 4.28, 25.33], [-1.7, 6.97, 25.33], [-3.11, 1.0, 26.84], [-6.62, 2.76, 26.85], [-2.85, 4.67, 26.89], [-6.33, 6.56, 26.88], [-5.1, 4.72, 27.81], [-1.6, 6.51, 27.79], [-1.91, 2.79, 28.07], [-5.4, 0.95, 28.01], [-4.17, 2.84, 28.91], [-0.69, 0.88, 28.91], [-3.83, 6.57, 28.9], [-0.4, 4.63, 28.91], [-1.89, 3.3, 30.57], [-5.38, 0.44, 30.39], [-4.06, 6.97, 30.49], [-0.55, 4.26, 30.52], [-6.38, 3.18, 30.91], [-2.9, 0.49, 31.03], [-4.12, 2.9, 31.29], [-0.57, 0.77, 31.24], [-4.22, 5.57, 31.3], [-0.6, 5.68, 31.28], [-10.84, 2.06, 7.07], [-7.33, 1.68, 7.08], [-10.95, 4.42, 7.05], [-7.44, 6.83, 7.05], [-8.64, 4.18, 7.03], [-12.15, 7.06, 7.03], [-11.03, 0.57, 7.66], [-7.52, 3.17, 7.67], [-13.21, 4.18, 7.7], [-9.71, 7.07, 7.7], [-11.27, 0.82, 9.3], [-7.77, 2.93, 9.31], [-10.89, 4.63, 9.3], [-7.39, 6.61, 9.3], [-13.23, 4.69, 10.18], [-9.73, 6.56, 10.18], [-10.0, 2.74, 10.43], [-13.5, 1.01, 10.43], [-12.27, 2.82, 11.31], [-8.76, 0.93, 11.31], [-12.0, 6.49, 11.38], [-8.5, 4.76, 11.38], [-9.9, 3.22, 12.89], [-13.41, 0.53, 12.89], [-12.2, 6.92, 12.94], [-8.69, 4.34, 12.94], [-7.42, 3.47, 13.52], [-10.93, 0.28, 13.52], [-12.1, 2.6, 13.74], [-8.6, 1.15, 13.74], [-12.43, 5.65, 13.9], [-8.93, 5.61, 13.9], [-13.74, 1.86, 15.53], [-10.23, 1.89, 15.53], [-7.06, 4.91, 15.69], [-10.57, 6.35, 15.69], [-11.74, 4.03, 15.91], [-8.23, 7.22, 15.91], [-13.98, 0.58, 16.49], [-10.47, 3.17, 16.49], [-9.26, 4.28, 16.54], [-12.76, 6.97, 16.54], [-7.16, 0.99, 18.06], [-10.67, 2.76, 18.06], [-13.91, 4.7, 18.12], [-10.4, 6.55, 18.12], [-9.16, 4.69, 19.01], [-12.67, 6.57, 19.01], [-12.96, 2.82, 19.21], [-9.46, 0.94, 19.21], [-8.22, 2.8, 20.11], [-11.72, 0.95, 20.11], [-7.95, 6.51, 20.16], [-11.46, 4.74, 20.16], [-12.87, 3.22, 21.69], [-9.36, 0.53, 21.69], [-8.15, 6.92, 21.74], [-11.65, 4.34, 21.74], [-10.39, 3.47, 22.32], [-13.89, 0.28, 22.32], [-8.05, 2.6, 22.53], [-11.56, 1.15, 22.53], [-8.38, 5.65, 22.69], [-11.89, 5.61, 22.69], [-9.69, 1.86, 24.32], [-13.19, 1.89, 24.32], [-10.02, 4.91, 24.48], [-13.53, 6.35, 24.48], [-7.69, 4.03, 24.7], [-11.19, 7.22, 24.7], [-9.93, 0.58, 25.28], [-13.43, 3.17, 25.28], [-12.22, 4.28, 25.33], [-8.71, 6.97, 25.33], [-10.12, 1.01, 26.84], [-13.62, 2.74, 26.85], [-9.86, 4.68, 26.88], [-13.35, 6.55, 26.9], [-12.12, 4.71, 27.8], [-8.62, 6.53, 27.79], [-8.91, 2.82, 28.04], [-12.41, 0.94, 28.04], [-11.18, 2.83, 28.91], [-7.72, 0.92, 28.89], [-10.83, 6.58, 28.89], [-7.4, 4.73, 28.97], [-8.87, 3.28, 30.52], [-12.39, 0.35, 30.43], [-11.06, 6.88, 30.52], [-7.54, 4.27, 30.56], [-13.42, 3.17, 30.93], [-9.93, 0.41, 31.12], [-11.13, 2.99, 31.26], [-7.59, 0.95, 31.23], [-11.09, 5.42, 31.22], [-7.62, 5.61, 31.47], [-1.28, 3.64, 56.97], [-9.92, 0.06, 55.2], [-0.4, 5.17, 55.33], [-4.62, 6.07, 54.71], [-0.41, 2.33, 55.16], [-2.21, 2.22, 52.96], [-3.49, 0.36, 53.22], [-12.72, 4.21, 52.94], [-13.98, 2.25, 52.77], [-2.16, 6.06, 52.97], [-3.47, 4.13, 52.85], [-12.69, 0.44, 53.06], [-13.95, 6.07, 53.15], [-11.41, 6.23, 51.21], [-0.78, 4.59, 51.14], [-4.15, 6.61, 51.06], [-0.89, 0.59, 51.18], [-2.78, 1.4, 49.11], [-1.52, 3.28, 49.1], [-13.3, 3.27, 49.11], [-12.04, 5.16, 49.1], [-2.78, 5.15, 49.11], [-1.52, 7.03, 49.1], [-13.3, 7.02, 49.11], [-12.04, 1.41, 49.1], [-11.31, 6.39, 47.09], [-0.79, 4.51, 47.09], [-4.3, 6.39, 47.09], [-0.79, 0.76, 47.09], [-2.32, 2.0, 45.07], [-3.58, 0.11, 45.07], [-12.84, 3.87, 45.07], [-0.08, 1.98, 45.07], [-2.32, 5.75, 45.07], [-3.58, 3.86, 45.07], [-12.84, 0.12, 45.07], [-0.08, 5.73, 45.07], [-11.32, 6.37, 43.06], [-0.8, 4.5, 43.06], [-4.31, 6.37, 43.06], [-0.8, 0.75, 43.06], [-2.78, 1.4, 41.04], [-1.52, 3.28, 41.04], [-13.3, 3.27, 41.04], [-12.04, 5.16, 41.04], [-2.78, 5.15, 41.04], [-1.52, 7.03, 41.04], [-13.3, 7.02, 41.04], [-12.04, 1.41, 41.04], [-11.31, 6.39, 39.03], [-0.79, 4.51, 39.03], [-4.3, 6.39, 39.03], [-0.79, 0.76, 39.03], [-2.08, 2.1, 36.81], [-3.4, 0.26, 37.18], [-12.72, 4.18, 36.29], [-13.89, 2.3, 37.23], [-1.93, 6.02, 36.73], [-3.23, 4.06, 37.34], [-12.63, 0.45, 37.23], [-13.75, 5.95, 37.27], [-9.55, 5.52, 33.04], [-1.18, 3.12, 34.39], [-5.05, 6.23, 35.44], [-0.7, 0.45, 35.15], [-3.71, 6.23, 33.15], [-12.75, 1.94, 34.09], [-12.45, 4.04, 34.0], [-3.61, 3.99, 35.07], [-1.99, 5.68, 34.34], [-0.07, 5.33, 33.2], [-12.65, 7.37, 33.54], [-8.29, 7.4, 56.97], [-2.9, 3.81, 55.2], [-7.41, 1.42, 55.33], [-11.63, 2.32, 54.71], [-7.42, 6.08, 55.16], [-9.23, 5.97, 52.96], [-10.5, 4.11, 53.22], [-5.71, 0.45, 52.94], [-6.97, 6.0, 52.77], [-9.17, 2.31, 52.97], [-10.48, 0.38, 52.85], [-5.68, 4.19, 53.06], [-6.94, 2.32, 53.15], [-4.4, 2.48, 51.21], [-7.79, 0.84, 51.14], [-11.17, 2.86, 51.06], [-7.9, 4.34, 51.18], [-9.79, 5.15, 49.11], [-8.53, 7.03, 49.1], [-6.28, 7.02, 49.11], [-5.02, 1.41, 49.1], [-9.79, 1.4, 49.11], [-8.53, 3.28, 49.1], [-6.28, 3.27, 49.11], [-5.02, 5.16, 49.1], [-4.3, 2.64, 47.09], [-7.8, 0.76, 47.09], [-11.31, 2.64, 47.09], [-7.8, 4.51, 47.09], [-9.33, 5.75, 45.07], [-10.6, 3.86, 45.07], [-5.83, 0.12, 45.07], [-7.09, 5.73, 45.07], [-9.33, 2.0, 45.07], [-10.6, 0.11, 45.07], [-5.83, 3.87, 45.07], [-7.09, 1.98, 45.07], [-4.31, 2.62, 43.06], [-7.81, 0.75, 43.06], [-11.32, 2.62, 43.06], [-7.81, 4.5, 43.06], [-9.79, 5.15, 41.04], [-8.53, 7.03, 41.04], [-6.28, 7.02, 41.04], [-5.02, 1.41, 41.04], [-9.79, 1.4, 41.04], [-8.53, 3.28, 41.04], [-6.28, 3.27, 41.04], [-5.02, 5.16, 41.04], [-4.3, 2.64, 39.03], [-7.8, 0.76, 39.03], [-11.31, 2.64, 39.03], [-7.8, 4.51, 39.03], [-9.13, 5.9, 37.07], [-10.49, 4.06, 37.16], [-5.6, 0.61, 37.28], [-6.91, 6.12, 37.35], [-9.1, 2.28, 37.12], [-10.35, 0.39, 37.28], [-5.5, 4.31, 37.28], [-6.88, 2.41, 37.11], [-3.32, 1.32, 34.47], [-8.33, 7.33, 34.82], [-11.04, 6.34, 35.27], [-7.86, 4.55, 35.05], [-10.34, 3.47, 34.94], [-6.38, 5.74, 33.07], [-5.56, 0.38, 33.43], [-10.56, 0.64, 33.34], [-8.98, 2.16, 33.73], [-6.29, 1.81, 34.98], [-5.51, 3.81, 33.94]], "relaxed_positions_A": [[-3.82, 2.06, 7.07], [-0.32, 1.68, 7.08], [-3.93, 4.42, 7.05], [-0.43, 6.83, 7.05], [-1.63, 4.18, 7.03], [-5.14, 7.06, 7.03], [-4.02, 0.57, 7.66], [-0.51, 3.17, 7.67], [-6.2, 4.18, 7.7], [-2.7, 7.07, 7.7], [-4.26, 0.82, 9.3], [-0.76, 2.93, 9.31], [-3.88, 4.63, 9.3], [-0.37, 6.61, 9.3], [-6.22, 4.69, 10.18], [-2.71, 6.56, 10.18], [-2.99, 2.74, 10.43], [-6.49, 1.01, 10.43], [-5.26, 2.82, 11.31], [-1.75, 0.93, 11.31], [-4.99, 6.49, 11.38], [-1.49, 4.76, 11.38], [-2.89, 3.22, 12.89], [-6.4, 0.53, 12.89], [-5.18, 6.92, 12.94], [-1.68, 4.34, 12.94], [-0.41, 3.47, 13.52], [-3.92, 0.28, 13.52], [-5.09, 2.6, 13.74], [-1.58, 1.15, 13.74], [-5.42, 5.65, 13.9], [-1.92, 5.61, 13.9], [-6.73, 1.86, 15.53], [-3.22, 1.89, 15.53], [-0.05, 4.91, 15.69], [-3.55, 6.35, 15.69], [-4.72, 4.03, 15.91], [-1.22, 7.22, 15.91], [-6.96, 0.58, 16.49], [-3.46, 3.17, 16.49], [-2.25, 4.28, 16.54], [-5.75, 6.97, 16.54], [-0.15, 0.99, 18.06], [-3.66, 2.76, 18.06], [-6.9, 4.7, 18.12], [-3.39, 6.55, 18.12], [-2.15, 4.69, 19.01], [-5.66, 6.57, 19.01], [-5.95, 2.82, 19.21], [-2.44, 0.94, 19.21], [-1.2, 2.8, 20.11], [-4.71, 0.95, 20.11], [-0.94, 6.51, 20.16], [-4.44, 4.74, 20.16], [-5.85, 3.22, 21.69], [-2.35, 0.53, 21.69], [-1.13, 6.92, 21.74], [-4.64, 4.34, 21.74], [-3.38, 3.47, 22.32], [-6.88, 0.28, 22.32], [-1.04, 2.6, 22.53], [-4.55, 1.15, 22.53], [-1.37, 5.65, 22.69], [-4.88, 5.61, 22.69], [-2.68, 1.86, 24.32], [-6.18, 1.89, 24.32], [-3.01, 4.91, 24.48], [-6.52, 6.35, 24.48], [-0.67, 4.03, 24.7], [-4.18, 7.22, 24.7], [-2.91, 0.58, 25.28], [-6.42, 3.17, 25.28], [-5.21, 4.28, 25.33], [-1.7, 6.97, 25.33], [-3.11, 1.0, 26.86], [-6.61, 2.76, 26.86], [-2.84, 4.67, 26.91], [-6.33, 6.57, 26.91], [-5.11, 4.72, 27.8], [-1.6, 6.52, 27.78], [-1.9, 2.8, 28.07], [-5.39, 0.95, 28.04], [-4.16, 2.85, 28.93], [-0.69, 0.89, 28.93], [-3.83, 6.55, 28.96], [-0.4, 4.64, 28.95], [-1.88, 3.3, 30.62], [-5.36, 0.47, 30.44], [-4.06, 6.96, 30.55], [-0.54, 4.27, 30.56], [-6.38, 3.2, 30.92], [-2.9, 0.48, 31.12], [-4.11, 2.89, 31.3], [-0.55, 0.77, 31.25], [-4.23, 5.6, 31.42], [-0.58, 5.69, 31.34], [-10.84, 2.06, 7.07], [-7.33, 1.68, 7.08], [-10.95, 4.42, 7.05], [-7.44, 6.83, 7.05], [-8.64, 4.18, 7.03], [-12.15, 7.06, 7.03], [-11.03, 0.57, 7.66], [-7.52, 3.17, 7.67], [-13.21, 4.18, 7.7], [-9.71, 7.07, 7.7], [-11.27, 0.82, 9.3], [-7.77, 2.93, 9.31], [-10.89, 4.63, 9.3], [-7.39, 6.61, 9.3], [-13.23, 4.69, 10.18], [-9.73, 6.56, 10.18], [-10.0, 2.74, 10.43], [-13.5, 1.01, 10.43], [-12.27, 2.82, 11.31], [-8.76, 0.93, 11.31], [-12.0, 6.49, 11.38], [-8.5, 4.76, 11.38], [-9.9, 3.22, 12.89], [-13.41, 0.53, 12.89], [-12.2, 6.92, 12.94], [-8.69, 4.34, 12.94], [-7.42, 3.47, 13.52], [-10.93, 0.28, 13.52], [-12.1, 2.6, 13.74], [-8.6, 1.15, 13.74], [-12.43, 5.65, 13.9], [-8.93, 5.61, 13.9], [-13.74, 1.86, 15.53], [-10.23, 1.89, 15.53], [-7.06, 4.91, 15.69], [-10.57, 6.35, 15.69], [-11.74, 4.03, 15.91], [-8.23, 7.22, 15.91], [-13.98, 0.58, 16.49], [-10.47, 3.17, 16.49], [-9.26, 4.28, 16.54], [-12.76, 6.97, 16.54], [-7.16, 0.99, 18.06], [-10.67, 2.76, 18.06], [-13.91, 4.7, 18.12], [-10.4, 6.55, 18.12], [-9.16, 4.69, 19.01], [-12.67, 6.57, 19.01], [-12.96, 2.82, 19.21], [-9.46, 0.94, 19.21], [-8.22, 2.8, 20.11], [-11.72, 0.95, 20.11], [-7.95, 6.51, 20.16], [-11.46, 4.74, 20.16], [-12.87, 3.22, 21.69], [-9.36, 0.53, 21.69], [-8.15, 6.92, 21.74], [-11.65, 4.34, 21.74], [-10.39, 3.47, 22.32], [-13.89, 0.28, 22.32], [-8.05, 2.6, 22.53], [-11.56, 1.15, 22.53], [-8.38, 5.65, 22.69], [-11.89, 5.61, 22.69], [-9.69, 1.86, 24.32], [-13.19, 1.89, 24.32], [-10.02, 4.91, 24.48], [-13.53, 6.35, 24.48], [-7.69, 4.03, 24.7], [-11.19, 7.22, 24.7], [-9.93, 0.58, 25.28], [-13.43, 3.17, 25.28], [-12.22, 4.28, 25.33], [-8.71, 6.97, 25.33], [-10.12, 1.01, 26.85], [-13.63, 2.75, 26.86], [-9.86, 4.68, 26.9], [-13.35, 6.56, 26.92], [-12.13, 4.71, 27.8], [-8.62, 6.55, 27.77], [-8.91, 2.83, 28.04], [-12.4, 0.93, 28.06], [-11.17, 2.84, 28.92], [-7.71, 0.92, 28.9], [-10.85, 6.58, 28.91], [-7.4, 4.74, 28.96], [-8.86, 3.29, 30.54], [-12.37, 0.37, 30.48], [-11.05, 6.87, 30.53], [-7.54, 4.28, 30.55], [-13.41, 3.19, 30.99], [-9.9, 0.36, 31.15], [-11.12, 2.98, 31.27], [-7.6, 0.95, 31.23], [-11.11, 5.42, 31.24], [-7.6, 5.63, 31.46], [-1.16, 3.68, 57.11], [-9.79, 0.09, 55.34], [-0.27, 5.21, 55.47], [-4.49, 6.11, 54.85], [-0.28, 2.37, 55.31], [-2.09, 2.25, 53.1], [-3.36, 0.4, 53.36], [-12.59, 4.24, 53.08], [-13.86, 2.29, 52.91], [-2.04, 6.1, 53.12], [-3.34, 4.16, 52.99], [-12.56, 0.48, 53.2], [-13.83, 6.1, 53.29], [-11.28, 6.27, 51.35], [-0.65, 4.63, 51.28], [-4.03, 6.65, 51.2], [-0.76, 0.63, 51.33], [-2.65, 1.43, 49.25], [-1.39, 3.32, 49.24], [-13.17, 3.31, 49.25], [-11.91, 5.2, 49.24], [-2.65, 5.18, 49.25], [-1.39, 7.07, 49.24], [-13.17, 7.06, 49.25], [-11.91, 1.44, 49.24], [-11.18, 6.43, 47.23], [-0.66, 4.55, 47.23], [-4.17, 6.43, 47.23], [-0.66, 0.8, 47.23], [-2.2, 2.03, 45.21], [-3.46, 0.14, 45.21], [-12.71, 3.91, 45.21], [0.05, 2.02, 45.21], [-2.2, 5.78, 45.21], [-3.46, 3.89, 45.21], [-12.71, 0.16, 45.21], [0.05, 5.77, 45.21], [-11.19, 6.41, 43.2], [-0.67, 4.54, 43.2], [-4.18, 6.41, 43.2], [-0.67, 0.78, 43.2], [-2.65, 1.43, 41.18], [-1.39, 3.32, 41.18], [-13.17, 3.31, 41.18], [-11.91, 5.2, 41.18], [-2.65, 5.18, 41.18], [-1.39, 7.07, 41.18], [-13.17, 7.06, 41.18], [-11.91, 1.44, 41.18], [-11.18, 6.43, 39.17], [-0.66, 4.55, 39.17], [-4.17, 6.43, 39.17], [-0.66, 0.8, 39.17], [-2.04, 2.19, 36.98], [-3.33, 0.3, 37.28], [-12.61, 4.14, 36.51], [-13.82, 2.21, 37.29], [-2.01, 6.01, 36.7], [-3.28, 4.07, 37.37], [-12.65, 0.3, 37.26], [-13.84, 5.88, 37.3], [-9.48, 5.6, 32.96], [-1.19, 3.1, 34.41], [-5.26, 6.15, 35.46], [-0.72, 0.44, 35.23], [-3.77, 6.38, 33.28], [-12.8, 1.9, 34.13], [-12.6, 4.02, 34.17], [-3.61, 4.06, 35.09], [-2.02, 5.62, 34.35], [-0.02, 5.46, 33.22], [-12.64, 7.33, 33.69], [-8.17, 7.43, 57.11], [-2.78, 3.84, 55.34], [-7.29, 1.46, 55.47], [-11.5, 2.36, 54.85], [-7.29, 6.12, 55.31], [-9.1, 6.0, 53.1], [-10.37, 4.15, 53.36], [-5.58, 0.49, 53.08], [-6.85, 6.04, 52.91], [-9.05, 2.35, 53.12], [-10.35, 0.41, 52.99], [-5.55, 4.23, 53.2], [-6.82, 2.35, 53.29], [-4.27, 2.52, 51.35], [-7.66, 0.88, 51.28], [-11.04, 2.9, 51.2], [-7.78, 4.38, 51.33], [-9.66, 5.18, 49.25], [-8.4, 7.07, 49.24], [-6.16, 7.06, 49.25], [-4.9, 1.44, 49.24], [-9.66, 1.43, 49.25], [-8.4, 3.32, 49.24], [-6.16, 3.31, 49.25], [-4.9, 5.2, 49.24], [-4.17, 2.68, 47.23], [-7.68, 0.8, 47.23], [-11.18, 2.68, 47.23], [-7.68, 4.55, 47.23], [-9.21, 5.78, 45.21], [-10.47, 3.89, 45.21], [-5.7, 0.16, 45.21], [-6.96, 5.77, 45.21], [-9.21, 2.03, 45.21], [-10.47, 0.14, 45.21], [-5.7, 3.91, 45.21], [-6.96, 2.02, 45.21], [-4.18, 2.66, 43.2], [-7.69, 0.78, 43.2], [-11.19, 2.66, 43.2], [-7.69, 4.54, 43.2], [-9.66, 5.18, 41.18], [-8.4, 7.07, 41.18], [-6.16, 7.06, 41.18], [-4.9, 1.44, 41.18], [-9.66, 1.43, 41.18], [-8.4, 3.32, 41.18], [-6.16, 3.31, 41.18], [-4.9, 5.2, 41.18], [-4.17, 2.68, 39.17], [-7.68, 0.8, 39.17], [-11.18, 2.68, 39.17], [-7.68, 4.55, 39.17], [-9.09, 5.92, 37.17], [-10.39, 4.03, 37.24], [-5.54, 0.56, 37.35], [-6.87, 6.09, 37.45], [-9.13, 2.17, 37.18], [-10.39, 0.31, 37.28], [-5.53, 4.23, 37.38], [-6.89, 2.33, 37.21], [-3.36, 1.33, 34.63], [-8.24, 7.31, 34.83], [-10.88, 6.15, 35.24], [-7.94, 4.5, 35.0], [-10.44, 3.45, 34.91], [-6.35, 5.66, 33.05], [-5.58, 0.36, 33.5], [-10.59, 0.67, 33.57], [-8.98, 2.14, 33.81], [-6.3, 1.81, 35.09], [-5.53, 3.73, 33.99]], "largest_force_eV_per_A": 0.057}, "notes_on_the_results": {"warnings": ["Alone, the slab of AgCuS has states deep in its gap, as a face that isn't fully reconstructed does. Its bare levels, the dipole and the work may therefore be far from a real surface's, and so may the line-up where the crystals hardly bond.", "The joined cell has next to no gap in r²SCAN, so the offsets depend on how the states there are filled.", "The joined cell has rearranged, moving an atom of Ag in AgCuS by 4.0 Å, and another search could end elsewhere.", "Alone, the slab of AgCuS has rearranged, moving an atom of Cu by 2.0 Å. Its bare levels are that slab's, and the work is measured against it."]}, "run_times": ["structure search with the learned potential PET-MAD and D3 (336 atoms): 2,330 s on 16 vCPUs (AMD EPYC).", "r²SCAN+rVV10 potentials and edges of a bulk crystal in our DFT code, 2 runs (6 to 32 atoms): 9 to 19 s each on 16 vCPUs (AMD EPYC, Intel Xeon).", "HSE06 band edges of a bulk crystal in our DFT code (32 atoms): 12 s on 60 vCPUs (AMD EPYC).", "HSE06 band edges of a bulk crystal in our DFT code (6 atoms): 13 s on 16 vCPUs (AMD EPYC).", "r²SCAN+rVV10 relaxation of a slab in our DFT code, 9 runs (144 to 336 atoms): 191 to 4,395 s each on 16 vCPUs (Intel Xeon).", "r²SCAN+rVV10 single point of a slab in our DFT code, 3 runs (336 atoms): 690 to 721 s each on 60 vCPUs (Intel Xeon).", "r²SCAN+rVV10 single point of a slab in our DFT code, 4 runs (144 to 192 atoms): 208 to 565 s each on 16 vCPUs (Intel Xeon).", "r²SCAN+rVV10 relaxation of a slab in our DFT code (336 atoms): 1,983 s on 60 vCPUs (Intel Xeon).", "r²SCAN+rVV10 relaxation of a slab in our DFT code, with no result as it stopped with an error, 2 runs: 1,662 to 2,691 s each on 16 vCPUs (Intel Xeon)."]}